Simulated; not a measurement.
{"step": "CFCCHC(CF2)O* → CF2CCHCCF* + O*", "face": "θ-CuAl₂(101)", "method": "r²SCAN+rVV10 single points in two plane-wave PAW programs, our DFT code and VASP 6.6.1 (at 600 eV, mostly on its GW or hard potentials, with real-space projectors and from a rough start in RPBE), on a saddle and the minima on its two sides, as rev-vdW-DF2 made them from a learned potential's path. They share the slab of 72 atoms, the k-mesh and the smearing. Both values are without spin, so that they can be compared. rev-vdW-DF2 found no moment at the saddle, though r²SCAN may have a lower, magnetic state. The minima needn't be the lowest states of the reactants and products, and a star marks what is adsorbed. This tests the programs, and says nothing of the functional's own error.", "bonded": {"before": "O to 2 Al; C to 1 Al and 1 Cu (×2); C to 1 Al", "top": "O to 3 Al; C to 1 Al (×2); C to 1 Al and 1 Cu (×2)", "after": "O to 3 Al; C to 1 Al (×2); C to 1 Al and 1 Cu (×2)"}, "top_above_the_minimum_before_it_eV": {"our DFT code": 0.769, "VASP": 0.759, "difference": "0.010 eV, 1.3% of their mean size"}, "top_above_the_minimum_after_it_eV": {"our DFT code": 2.127, "VASP": 2.13, "difference": "0.003 eV, 0.1% of their mean size"}, "run_times": ["r²SCAN+rVV10 single point on a slab in our DFT code, with a search for lower electronic states, 3 runs (82 atoms): 110 to 375 s each on 16 vCPUs (AMD EPYC, Intel Xeon)."]}